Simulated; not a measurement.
{"material": "R-3c CaCO₃(21-34) on P2₁/m HfSe₃(001)", "family": "junctions of semiconductors and insulators", "design": {"substrate": "HfSe3", "film": "CaCO3", "fit": 1}, "method": "One abrupt interface between two stoichiometric slabs in vacuum, at 0 K, with the film strained to the substrate. Indices are on the axes of each space group's standard setting. Each crystal was relaxed beforehand in r²SCAN+rVV10 in VASP. The learned potential PET-MAD ranked its faces and endings, and with D3 chose the arrangement, and but for magnetic metals and some other magnets set the film's thinning and inner displacements and each slab's far face, which DFT holds as they are. r²SCAN+rVV10 in our DFT code (PAW, 480 eV, dipole correction) relaxed up to 6 Å on each side of the interface, and the same atoms of each slab alone, for up to three pairs of endings. The values are those of the pair with the highest work of separation less the cost of its two cuts, which is the potential's less what the bare slabs gain in DFT. Band edges are those of the unstrained bulk crystals in HSE06, plus any spin–orbit shift from r²SCAN in VASP, lined up by the atoms' potentials in each slab's middle, and followed to the interface along any field there.", "check_against_measurements": {"summary": "The valence offsets were compared with published measurements on 103 pairs, whatever face was measured, and the conduction offsets on 40, many of them derived from measured gaps. They were 0.91 and 0.93 eV off (root mean square). Half of the valence offsets were within 0.38 eV, but 19 missed by over 1 eV, and the worst by 3.9 eV. Sorted afterwards, those with a face that is said to be made neutral by a partly filled plane, or with a warning of a field, did no better than predicting no change, and those with a gap of over 6 eV were about 1.2 eV off. The work and the dipole are unchecked. About a fifth of the library was added after this comparison: most of its magnets, ordered alloys and semimetals, every crystal of over 24 atoms, and those with Pr, Nd or a noble gas.", "properties": {"valence offset": {"bar": "missed, with a mean error in a change of 0.92 eV, against a bar of 0.35 and 1.76 for predicting no change", "least_change_taken_as_resolved": "0.95 eV"}, "conduction offset": {"bar": "missed, with a mean error in a change of 0.70 eV, against a bar of 0.35 and 1.42 for predicting no change", "least_change_taken_as_resolved": "0.95 eV"}}}, "known_limit": "Our DFT code often warns that a k-mesh, which is shifted off Γ, lacks the crystal's symmetry. For 107 bulk crystals with that warning, the HSE06 gaps were within 0.1 eV of VASP's. Its effect on the slabs is untested.", "warnings": ["Nothing tests how far the two crystals would react in time, or whether this interface could be grown. Other faces, endings or oxygen contents can give very different values."], "caution": "Some of these results are doubtful; see the notes after them.", "substrate": {"formula": "HfSe3", "space_group": "P2_1/m", "lattice_lengths_A": [5.377, 3.723, 9.495], "face": "(001)", "cells_in_the_ending": 1, "outer_planes_before_relaxing": "Se₂, Hf at 1.6 Å, Se at 2.6 Å", "on_the_relaxed_bare_face": "each element's outermost atom lies at a depth of 0.0 Å for Se and 1.6 Å for Hf", "hse06_gap_eV": 0.83, "r2scan_rvv10_gap_without_spin_orbit_coupling_eV": 0.45, "spin_orbit_coupling_included": true, "bare_ionisation_energy_eV": 5.62, "bare_electron_affinity_eV": 4.8}, "film": {"formula": "CaCO3", "space_group": "R-3c", "lattice_lengths_A": [5.006, 5.006, 16.782], "face": "(21-34)", "cells_in_the_ending": 1, "outer_planes_before_relaxing": "O, O at 0.4 Å, O at 0.8 Å, Ca₂C₂ at 1.2 Å", "on_the_relaxed_bare_face": "each element's outermost atom lies at a depth of 0.0 Å for O, 0.6 Å for C and 0.7 Å for Ca", "note": "The lattice lengths are the unstrained crystal's, and the bare levels the strained film's.", "hse06_gap_eV": 7.13, "r2scan_rvv10_gap_without_spin_orbit_coupling_eV": 5.76, "spin_orbit_coupling_included": false, "bare_ionisation_energy_eV": 7.63, "bare_electron_affinity_eV": 0.5}, "fit": "1 cell of CaCO₃(21-34) on 4 of HfSe₃(001), with [01-1-1] along [1-10], in 80.1 Å² and 216 atoms; the film is strained by +4.3% and −3.5% in the plane and −0.1% along its normal", "values": {"valence_offset_eV": -1.24, "conduction_offset_eV": 5.07, "work_of_separation_J_per_m2": 0.25, "shortest_distance_across_A": 3.11, "interface_dipole_eV": 0.77, "alignment": "straddling (type I), with the lower conduction edge in HfSe₃ and the higher valence edge in HfSe₃"}, "standard_errors": {}, "definitions": {"valence_offset_eV": "The film's valence edge less the substrate's.", "conduction_offset_eV": "The film's conduction edge less the substrate's.", "work_of_separation_J_per_m2": "The energy to part the interface into two relaxed slabs, with the film still strained.", "shortest_distance_across_A": "The shortest distance between an atom of the substrate and one of the film.", "interface_dipole_eV": "How far joining raises the film's levels against the substrate's, from where a common vacuum level puts them."}, "search": ["the learned potential PET-MAD, with D3's dispersion, relaxed 32 placings, and has a work of separation of 0.27 J/m² for this one", "HfSe₃ ends, before relaxing and in one cell of its face, in Se₂, Hf at 1.6 Å, Se at 2.6 Å", "CaCO₃ ends, before relaxing and in one cell of its face, in O, O at 0.4 Å, O at 0.8 Å, Ca₂C₂ at 1.2 Å"], "other_endings": [], "bonding": "shortest distance across 3.11 Å (O–Se, the film's atom first); contacts within 1.17 times their covalent radii and 0.7 Å of both atoms' shortest: Ca–Se 2.5 per nm² at 3.37–3.44 Å", "structure": {"cell_A": [[3.723, 5.377, 0.0], [-11.169, 5.377, 0.0], [0.0, 0.0, 60.48]], "symbols": "Se Se Hf Se Se Hf Se Se Se Se Hf Se Se Hf Se Se Se Se Hf Se Se Hf Se Se Se Se Hf Se Se Hf Se Se Se Se Hf Se Se Hf Se Se Se Se Hf Se Se Hf Se Se Se Se Hf Se Se Hf Se Se Se Se Hf Se Se Hf Se Se Se Se Hf Se Se Hf Se Se Se Se Hf Se Se Hf Se Se Se Se Hf Se Se Hf Se Se Se Se Hf Se Se Hf Se Se O O O Ca Ca C C O O O O O O Ca Ca C C O O O O O O Ca Ca C C O O O O O O Ca Ca C C O O O O O O Ca Ca C C O O O O O O Ca Ca C C O O O O O O Ca Ca C C O O O O O O Ca Ca C C O O O O O O Ca Ca C C O O O O O O Ca Ca C C O O O O O O Ca Ca C C O O O O O O Ca Ca C C O O O", "substrate_atoms": 96, "positions_from_the_learned_potential_A": [[-10.24, 5.16, 7.79], [-6.52, 7.52, 7.81], [-4.66, 6.34, 9.41], [-4.65, 9.03, 10.4], [-6.52, 6.33, 11.38], [-6.52, 9.02, 12.37], [-4.65, 7.83, 13.96], [-8.38, 4.82, 14.0], [-6.52, 6.39, 17.21], [-6.52, 8.75, 17.24], [-4.65, 7.56, 18.84], [-8.38, 4.88, 19.82], [-6.52, 7.56, 20.8], [-6.52, 10.25, 21.78], [-4.65, 9.06, 23.38], [-4.65, 6.05, 23.41], [-6.52, 7.62, 26.62], [-6.52, 9.99, 26.65], [-4.65, 8.79, 28.25], [-4.65, 6.1, 29.22], [-6.52, 8.79, 30.21], [-6.53, 6.08, 31.18], [-8.37, 4.9, 32.81], [-4.69, 7.3, 32.72], [-6.51, 5.16, 7.79], [-2.8, 7.52, 7.81], [-0.93, 6.34, 9.41], [-4.65, 3.65, 10.4], [-2.79, 6.33, 11.38], [-6.52, 3.65, 12.37], [-4.65, 2.45, 13.96], [-4.65, 4.82, 14.0], [-2.79, 6.39, 17.21], [-6.52, 3.38, 17.24], [-0.93, 7.56, 18.84], [-4.65, 4.88, 19.82], [-2.79, 7.56, 20.8], [-6.52, 4.88, 21.78], [-4.65, 3.68, 23.38], [-0.93, 6.05, 23.41], [-2.79, 7.62, 26.62], [-6.52, 4.61, 26.65], [-4.65, 3.42, 28.25], [-0.92, 6.1, 29.25], [-6.51, 3.4, 30.22], [-2.8, 6.08, 31.2], [-4.65, 4.94, 32.82], [-0.97, 7.28, 32.82], [0.93, 5.16, 7.79], [0.92, 2.14, 7.81], [-8.38, 6.34, 9.41], [-8.38, 9.03, 10.4], [-10.24, 6.33, 11.38], [0.93, 3.65, 12.37], [-8.38, 7.83, 13.96], [2.79, 4.82, 14.0], [-10.24, 6.39, 17.21], [0.93, 3.38, 17.24], [-8.38, 7.56, 18.84], [2.79, 4.88, 19.82], [0.93, 2.18, 20.8], [0.93, 4.88, 21.78], [-8.38, 9.06, 23.38], [-8.38, 6.05, 23.41], [0.93, 2.24, 26.62], [0.93, 4.61, 26.65], [-8.38, 8.79, 28.25], [-8.39, 6.1, 29.22], [0.93, 3.42, 30.23], [-10.23, 6.11, 31.2], [2.83, 4.88, 32.74], [-8.37, 7.26, 32.82], [-2.79, 5.16, 7.79], [-2.8, 2.14, 7.81], [-0.93, 0.96, 9.41], [-0.93, 3.65, 10.4], [0.93, 6.33, 11.38], [-2.79, 3.65, 12.37], [-0.93, 2.45, 13.96], [-0.93, 4.82, 14.0], [0.93, 6.39, 17.21], [-2.79, 3.38, 17.24], [-0.93, 2.18, 18.84], [-0.93, 4.88, 19.82], [-2.79, 2.18, 20.8], [-2.79, 4.88, 21.78], [-0.93, 3.68, 23.38], [-0.93, 0.67, 23.41], [-2.79, 2.24, 26.62], [-2.79, 4.61, 26.65], [-0.93, 3.42, 28.25], [-0.93, 0.74, 29.24], [-2.79, 3.41, 30.23], [0.95, 6.11, 31.22], [-0.9, 4.92, 32.85], [-0.93, 1.86, 32.92], [-4.32, 8.21, 52.21], [0.82, 4.56, 52.69], [-1.06, 5.74, 52.53], [-3.22, 6.04, 51.97], [-8.82, 8.68, 51.61], [-5.43, 7.7, 51.78], [-0.22, 4.92, 52.06], [-3.29, 3.76, 51.51], [-5.52, 6.4, 51.67], [-8.47, 6.26, 51.4], [-6.42, 8.46, 51.43], [0.76, 1.71, 50.83], [-0.44, 4.4, 50.86], [-1.37, 2.29, 50.61], [-6.95, 4.74, 50.65], [-3.93, 3.32, 50.5], [-9.46, 6.25, 50.6], [2.35, 5.24, 50.19], [-3.58, 2.19, 50.0], [-2.84, 6.59, 49.82], [-4.86, 3.99, 49.95], [-4.09, 8.35, 49.26], [-9.47, 5.49, 49.55], [-6.36, 8.61, 49.09], [-0.82, 5.79, 49.01], [2.02, 4.58, 49.15], [-3.57, 7.22, 48.97], [-6.72, 6.26, 48.75], [-8.7, 8.74, 49.05], [-0.75, 2.32, 48.36], [1.25, 5.04, 48.24], [-2.07, 4.07, 48.04], [-3.79, 6.7, 47.81], [-4.32, 4.38, 47.63], [-9.82, 7.1, 47.65], [-7.02, 5.8, 47.59], [-1.5, 3.01, 47.59], [-0.85, 7.42, 47.25], [-6.56, 4.66, 47.22], [-6.0, 8.93, 46.85], [-7.77, 6.48, 46.79], [-10.93, 5.38, 46.43], [-1.73, 2.63, 46.39], [1.66, 5.6, 46.06], [-3.93, 8.29, 46.06], [-1.12, 6.96, 46.07], [-6.73, 9.62, 46.04], [1.33, 3.2, 45.72], [-0.65, 5.82, 45.69], [-3.82, 4.71, 45.33], [-1.87, 7.63, 45.27], [-5.02, 6.53, 44.9], [-6.99, 9.16, 44.86], [-7.33, 6.76, 44.54], [-1.75, 4.07, 44.53], [1.06, 2.73, 44.55], [-4.55, 5.39, 44.52], [-7.65, 4.35, 44.19], [-9.64, 6.97, 44.16], [2.09, 5.86, 43.8], [0.32, 3.41, 43.74], [-2.83, 2.31, 43.37], [-4.81, 4.94, 43.34], [-5.14, 2.53, 43.01], [-10.73, 5.22, 43.0], [-7.92, 3.89, 43.02], [-2.36, 1.17, 42.99], [-1.74, 5.51, 42.67], [-3.73, 8.13, 42.64], [-6.89, 7.02, 42.27], [-8.67, 4.57, 42.22], [-8.1, 8.84, 41.85], [1.1, 6.09, 41.81], [0.76, 3.69, 41.48], [-4.82, 6.38, 41.48], [-2.01, 5.04, 41.49], [-7.63, 7.7, 41.47], [0.44, 1.29, 41.14], [-1.55, 3.91, 41.11], [-4.71, 2.79, 40.75], [-2.76, 5.72, 40.69], [-5.91, 4.62, 40.32], [-7.86, 7.28, 40.28], [-8.19, 4.95, 39.93], [-2.63, 2.23, 39.87], [0.18, 0.86, 39.95], [-5.49, 3.46, 39.97], [-4.95, 8.03, 39.83], [-10.48, 5.12, 39.56], [1.18, 4.26, 39.3], [-0.56, 1.53, 39.16], [-0.03, 6.01, 38.62], [-5.84, 2.97, 38.83], [-2.38, 5.97, 38.46], [-7.94, 8.84, 38.44], [-5.15, 7.46, 38.7], [0.32, 4.76, 38.51], [-3.17, 3.79, 37.98], [-4.66, 6.3, 38.47], [-7.72, 5.22, 37.54], [-5.88, 8.05, 37.81], [-9.06, 6.97, 37.75], [-0.24, 4.09, 37.58], [0.01, 1.81, 36.77], [-5.55, 4.56, 36.99], [-3.13, 3.06, 36.91], [-8.72, 5.91, 37.13], [2.35, 5.08, 36.52], [-2.18, 2.23, 36.71], [-2.27, 6.2, 36.15], [-4.09, 3.06, 36.07], [-3.22, 8.22, 35.8], [-9.45, 5.51, 36.15], [-5.52, 8.61, 35.66], [0.11, 5.85, 35.95], [2.3, 3.96, 35.83], [-3.31, 6.93, 35.87], [-7.81, 8.62, 35.77], [1.18, 3.62, 35.31], [-4.46, 6.39, 35.71]], "relaxed_positions_A": [[-10.24, 5.16, 7.79], [-6.52, 7.52, 7.81], [-4.66, 6.34, 9.41], [-4.65, 9.03, 10.4], [-6.52, 6.33, 11.38], [-6.52, 9.02, 12.37], [-4.65, 7.83, 13.96], [-8.38, 4.82, 14.0], [-6.52, 6.39, 17.21], [-6.52, 8.75, 17.24], [-4.65, 7.56, 18.84], [-8.38, 4.88, 19.82], [-6.52, 7.56, 20.8], [-6.52, 10.25, 21.78], [-4.65, 9.06, 23.38], [-4.65, 6.05, 23.41], [-6.52, 7.62, 26.62], [-6.52, 9.99, 26.65], [-4.65, 8.79, 28.25], [-4.65, 6.1, 29.22], [-6.52, 8.79, 30.21], [-6.53, 6.09, 31.18], [-8.37, 4.91, 32.83], [-4.69, 7.3, 32.73], [-6.51, 5.16, 7.79], [-2.8, 7.52, 7.81], [-0.93, 6.34, 9.41], [-4.65, 3.65, 10.4], [-2.79, 6.33, 11.38], [-6.52, 3.65, 12.37], [-4.65, 2.45, 13.96], [-4.65, 4.82, 14.0], [-2.79, 6.39, 17.21], [-6.52, 3.38, 17.24], [-0.93, 7.56, 18.84], [-4.65, 4.88, 19.82], [-2.79, 7.56, 20.8], [-6.52, 4.88, 21.78], [-4.65, 3.68, 23.38], [-0.93, 6.05, 23.41], [-2.79, 7.62, 26.62], [-6.52, 4.61, 26.65], [-4.65, 3.42, 28.25], [-0.93, 6.1, 29.24], [-6.51, 3.41, 30.22], [-2.8, 6.09, 31.19], [-4.65, 4.94, 32.82], [-0.97, 7.29, 32.82], [0.93, 5.16, 7.79], [0.92, 2.14, 7.81], [-8.38, 6.34, 9.41], [-8.38, 9.03, 10.4], [-10.24, 6.33, 11.38], [0.93, 3.65, 12.37], [-8.38, 7.83, 13.96], [2.79, 4.82, 14.0], [-10.24, 6.39, 17.21], [0.93, 3.38, 17.24], [-8.38, 7.56, 18.84], [2.79, 4.88, 19.82], [0.93, 2.18, 20.8], [0.93, 4.88, 21.78], [-8.38, 9.06, 23.38], [-8.38, 6.05, 23.41], [0.93, 2.24, 26.62], [0.93, 4.61, 26.65], [-8.38, 8.79, 28.25], [-8.38, 6.1, 29.22], [0.93, 3.42, 30.22], [-10.23, 6.12, 31.2], [2.82, 4.91, 32.75], [-8.39, 7.27, 32.81], [-2.79, 5.16, 7.79], [-2.8, 2.14, 7.81], [-0.93, 0.96, 9.41], [-0.93, 3.65, 10.4], [0.93, 6.33, 11.38], [-2.79, 3.65, 12.37], [-0.93, 2.45, 13.96], [-0.93, 4.82, 14.0], [0.93, 6.39, 17.21], [-2.79, 3.38, 17.24], [-0.93, 2.18, 18.84], [-0.93, 4.88, 19.82], [-2.79, 2.18, 20.8], [-2.79, 4.88, 21.78], [-0.93, 3.68, 23.38], [-0.93, 0.67, 23.41], [-2.79, 2.24, 26.62], [-2.79, 4.61, 26.65], [-0.93, 3.42, 28.25], [-0.93, 0.74, 29.24], [-2.79, 3.41, 30.23], [0.94, 6.11, 31.21], [-0.91, 4.92, 32.83], [-0.95, 1.89, 32.88], [-4.31, 8.2, 52.21], [0.83, 4.55, 52.69], [-1.06, 5.74, 52.53], [-3.21, 6.03, 51.97], [-8.82, 8.68, 51.61], [-5.42, 7.7, 51.78], [-0.21, 4.91, 52.07], [-3.28, 3.76, 51.52], [-5.52, 6.4, 51.67], [-8.46, 6.26, 51.4], [-6.42, 8.45, 51.43], [0.77, 1.71, 50.83], [-0.43, 4.39, 50.86], [-1.37, 2.28, 50.61], [-6.95, 4.74, 50.65], [-3.92, 3.31, 50.51], [-9.45, 6.24, 50.6], [2.36, 5.23, 50.19], [-3.57, 2.18, 50.0], [-2.83, 6.58, 49.82], [-4.86, 3.99, 49.95], [-4.09, 8.35, 49.27], [-9.47, 5.48, 49.55], [-6.35, 8.61, 49.09], [-0.82, 5.78, 49.01], [2.03, 4.58, 49.16], [-3.57, 7.21, 48.97], [-6.71, 6.26, 48.75], [-8.69, 8.73, 49.05], [-0.74, 2.31, 48.36], [1.25, 5.03, 48.24], [-2.06, 4.06, 48.04], [-3.79, 6.7, 47.81], [-4.31, 4.38, 47.63], [-9.81, 7.09, 47.66], [-7.01, 5.8, 47.6], [-1.5, 3.0, 47.59], [-0.84, 7.41, 47.25], [-6.55, 4.66, 47.22], [-5.99, 8.92, 46.85], [-7.77, 6.47, 46.8], [-10.92, 5.37, 46.43], [-1.72, 2.62, 46.39], [1.66, 5.6, 46.06], [-3.92, 8.28, 46.06], [-1.12, 6.95, 46.07], [-6.73, 9.61, 46.04], [1.34, 3.19, 45.72], [-0.65, 5.81, 45.69], [-3.81, 4.7, 45.33], [-1.86, 7.63, 45.27], [-5.01, 6.53, 44.9], [-6.99, 9.15, 44.87], [-7.32, 6.75, 44.54], [-1.74, 4.06, 44.53], [1.07, 2.73, 44.55], [-4.54, 5.39, 44.52], [-7.65, 4.35, 44.2], [-9.63, 6.97, 44.17], [2.1, 5.86, 43.8], [0.32, 3.41, 43.74], [-2.83, 2.3, 43.38], [-4.8, 4.93, 43.34], [-5.14, 2.53, 43.01], [-10.73, 5.22, 43.01], [-7.92, 3.88, 43.02], [-2.36, 1.17, 42.99], [-1.74, 5.5, 42.67], [-3.72, 8.12, 42.64], [-6.89, 7.01, 42.28], [-8.66, 4.56, 42.22], [-8.09, 8.84, 41.85], [1.1, 6.08, 41.81], [0.77, 3.68, 41.49], [-4.82, 6.37, 41.48], [-2.01, 5.04, 41.5], [-7.62, 7.7, 41.47], [0.45, 1.28, 41.14], [-1.54, 3.9, 41.12], [-4.7, 2.79, 40.75], [-2.75, 5.72, 40.69], [-5.91, 4.61, 40.32], [-7.86, 7.28, 40.28], [-8.18, 4.95, 39.94], [-2.63, 2.21, 39.9], [0.2, 0.87, 39.95], [-5.49, 3.45, 39.97], [-4.95, 8.04, 39.83], [-10.46, 5.14, 39.53], [1.19, 4.3, 39.32], [-0.55, 1.56, 39.16], [-0.03, 6.02, 38.58], [-5.85, 2.96, 38.83], [-2.39, 5.97, 38.48], [-7.95, 8.86, 38.47], [-5.17, 7.46, 38.71], [0.33, 4.76, 38.51], [-3.17, 3.79, 37.98], [-4.67, 6.3, 38.48], [-7.74, 5.18, 37.52], [-5.91, 8.03, 37.83], [-9.03, 6.99, 37.74], [-0.22, 4.07, 37.59], [0.01, 1.8, 36.82], [-5.54, 4.54, 37.02], [-3.12, 3.06, 36.9], [-8.72, 5.91, 37.11], [2.38, 5.07, 36.58], [-2.16, 2.24, 36.7], [-2.28, 6.19, 36.15], [-4.08, 3.06, 36.07], [-3.21, 8.21, 35.81], [-9.45, 5.54, 36.12], [-5.5, 8.63, 35.72], [0.11, 5.87, 36.01], [2.32, 3.99, 35.83], [-3.3, 6.93, 35.87], [-7.8, 8.64, 35.73], [1.2, 3.69, 35.29], [-4.47, 6.39, 35.69]], "largest_force_eV_per_A": 0.027}, "notes_on_the_results": {"warnings": ["The joined cell has rearranged, moving an atom of O in CaCO₃ by 2.2 Å, and another search could end elsewhere.", "Alone, the slab of CaCO₃ has rearranged, moving an atom of O by 2.1 Å, much as in the joined cell. Its bare levels are that slab's, and the work is measured against it."]}, "run_times": ["structure search with the learned potential PET-MAD and D3 (216 atoms): 1,181 s on 16 vCPUs (AMD EPYC).", "r²SCAN+rVV10 potentials and edges of a bulk crystal in our DFT code, 2 runs (8 to 10 atoms): 6 to 12 s each on 16 vCPUs (AMD EPYC, Intel Xeon).", "HSE06 band edges of a bulk crystal in our DFT code, 2 runs (8 to 10 atoms): 6 to 15 s each on 16 vCPUs (AMD EPYC).", "r²SCAN+rVV10 relaxation of a slab in our DFT code, 3 runs (96 to 216 atoms): 128 to 1,869 s each on 16 vCPUs (Intel Xeon).", "r²SCAN+rVV10 single point of a slab in our DFT code, 3 runs (96 to 216 atoms): 120 to 594 s each on 16 vCPUs (Intel Xeon)."]}